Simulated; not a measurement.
{"material": "I-42m Ag₂BaGeS₄(110) on P3₁21 Te(10-10)", "family": "junctions of semiconductors and insulators", "design": {"substrate": "Te", "film": "Ag2BaGeS4", "fit": 1}, "method": "One abrupt interface between two stoichiometric slabs in vacuum, at 0 K, with the film strained to the substrate. Each crystal was relaxed beforehand in r²SCAN+rVV10 in VASP. The learned potential PET-MAD ranked its faces and endings, and with D3 chose the arrangement, and but for a ferromagnet set the film's thinning and inner displacements and each slab's far face, which DFT holds as they are. r²SCAN+rVV10 in our DFT code (PAW, 480 eV, dipole correction) relaxed up to 6 Å on each side of the interface, and the same atoms of each slab alone, for up to three pairs of endings. The values are those of the pair with the highest work of separation less what its two cuts cost in the potential. Band edges are those of the unstrained bulk crystals in HSE06, plus any spin–orbit shift from r²SCAN in VASP, lined up by the atoms' potentials in each slab's middle, and followed to the interface along any field there.", "check_against_measurements": {"summary": "The valence offsets were compared with published measurements on 103 pairs, whatever face was measured, and the conduction offsets on 40, many of them derived from measured gaps. They were 0.91 and 0.93 eV off (root mean square). Half of the valence offsets were within 0.38 eV, but 19 missed by over 1 eV, and the worst by 3.9 eV. Sorted afterwards, those with a face that is said to be made neutral by a partly filled plane, or with a warning of a field, did no better than predicting no change, and those with a gap of over 6 eV were about 1.2 eV off. The work and the dipole are unchecked. About a fifth of the library was added after this comparison: most of its magnets, ordered alloys and semimetals, every crystal of over 24 atoms, and those with Pr, Nd or a noble gas.", "properties": {"valence offset": {"bar": "missed, with a mean error in a change of 0.92 eV, against a bar of 0.35 and 1.76 for predicting no change", "least_change_taken_as_resolved": "0.95 eV"}, "conduction offset": {"bar": "missed, with a mean error in a change of 0.70 eV, against a bar of 0.35 and 1.42 for predicting no change", "least_change_taken_as_resolved": "0.95 eV"}}}, "known_limit": "An outer plane is only partly filled on Ag₂BaGeS₄(110) (which keeps Ag of a plane of Ag₂). Such a face's bare levels may be far from a real surface's, and so may the line-up where the crystals hardly bond. The comparison with measurements didn't count these among its partly filled polar planes. Our DFT code often warns that a k-mesh, which is shifted off Γ, lacks the crystal's symmetry. For 107 bulk crystals with that warning, the HSE06 gaps were within 0.1 eV of VASP's. Its effect on the slabs is untested.", "warnings": ["Nothing tests whether the two crystals would react, or whether this interface could be grown. Other faces, endings or oxygen contents can give very different values."], "caution": "Some of these results are doubtful; see the notes after them.", "substrate": {"formula": "Te", "space_group": "P3_121", "lattice_lengths_A": [4.467, 4.467, 5.95], "face": "(10-10)", "cells_in_the_ending": 1, "outer_planes_before_relaxing": "Te, Te at 1.0 Å, Te at 2.1 Å", "hse06_gap_eV": 0.41, "spin_orbit_coupling_included": true, "bare_ionisation_energy_eV": 4.7, "bare_electron_affinity_eV": 4.29}, "film": {"formula": "Ag2BaGeS4", "space_group": "I-42m", "lattice_lengths_A": [6.813, 6.813, 8.001], "face": "(110)", "cells_in_the_ending": 1, "outer_planes_before_relaxing": "Ag, S at 0.6 Å, BaGeS₂ at 2.4 Å", "hse06_gap_eV": 1.63, "spin_orbit_coupling_included": true, "bare_ionisation_energy_eV": 4.95, "bare_electron_affinity_eV": 3.32}, "fit": "4 cells of Ag₂BaGeS₄(110) on 6 of Te(10-10), with [1-1-1] along [1-21-6], in 159.5 Å² and 268 atoms; the film is strained by +4.5% and −1.1% in the plane and −1.1% along its normal", "values": {"valence_offset_eV": 0.06, "conduction_offset_eV": 1.27, "work_of_separation_J_per_m2": 0.47, "shortest_distance_across_A": 2.72, "interface_dipole_eV": 0.3, "alignment": "between types I and II, as the two valence edges are nearly level"}, "standard_errors": {"valence_offset_eV": 0.2, "conduction_offset_eV": 0.2}, "definitions": {"valence_offset_eV": "The film's valence edge less the substrate's.", "conduction_offset_eV": "The film's conduction edge less the substrate's.", "work_of_separation_J_per_m2": "The energy to part the interface into two relaxed slabs, with the film still strained.", "shortest_distance_across_A": "The shortest distance between an atom of the substrate and one of the film.", "interface_dipole_eV": "How far joining raises the film's levels against the substrate's, from where a common vacuum level puts them.", "standard_errors": "Rough allowances for tied endings, a field in a slab or charge in r²SCAN's bands. They aren't statistical, and leave out the method's own error."}, "search": ["the learned potential PET-MAD, with D3's dispersion, relaxed 32 placings, and has a work of separation of 0.50 J/m² for this one", "Te ends, before relaxing and in one cell of its face, in Te, Te at 1.0 Å, Te at 2.1 Å", "Ag₂BaGeS₄ ends, before relaxing and in one cell of its face, in Ag, S at 0.6 Å, BaGeS₂ at 2.4 Å"], "other_endings": [], "bonding": "shortest distance across 2.72 Å (Ag–Te, the film's atom first); contacts within 1.17 times their covalent radii and 0.7 Å of both atoms' shortest: Ag–Te 5.0 per nm² at 2.72–3.30 Å", "structure": {"cell_A": [[4.467, 11.901, 0.0], [-13.4, 0.0, 0.0], [0.0, 0.0, 60.48]], "symbols": "Te Te Te Te Te Te Te Te Te Te Te Te Te Te Te Te Te Te Te Te Te Te Te Te Te Te Te Te Te Te Te Te Te Te Te Te Te Te Te Te Te Te Te Te Te Te Te Te Te Te Te Te Te Te Te Te Te Te Te Te Te Te Te Te Te Te Te Te Te Te Te Te Te Te Te Te Te Te Te Te Te Te Te Te Te Te Te Te Te Te Te Te Te Te Te Te Te Te Te Te Te Te Te Te Te Te Te Te Ag S Ba Ge S S S Ag Ag S Ba Ge S S S Ag Ag S Ba Ge S S S Ag Ag S Ba Ge S S S Ag Ag S Ba Ge S S S Ag Ag S Ba Ge S S S Ag Ag S Ba Ge S S S Ag Ag S Ba Ge S S S Ag Ag S Ba Ge S S S Ag Ag S Ba Ge S S S Ag Ag S Ba Ge S S S Ag Ag S Ba Ge S S S Ag Ag S Ba Ge S S S Ag Ag S Ba Ge S S S Ag Ag S Ba Ge S S S Ag Ag S Ba Ge S S S Ag Ag S Ba Ge S S S Ag Ag S Ba Ge S S S Ag Ag S Ba Ge S S S Ag Ag S Ba Ge S S S Ag", "substrate_atoms": 108, "positions_from_the_learned_potential_A": [[-1.72, 11.79, 7.09], [-7.86, 1.9, 8.0], [-6.12, 3.88, 9.11], [-3.89, 11.89, 11.01], [-5.65, 1.98, 12.02], [-8.34, 3.97, 13.05], [-6.11, 0.0, 14.86], [-7.88, 1.98, 15.89], [-6.11, 3.97, 16.92], [-8.34, 0.0, 18.73], [-5.65, 1.98, 19.76], [-8.34, 3.97, 20.78], [-6.11, 0.0, 22.6], [-7.88, 1.98, 23.63], [-6.18, 4.01, 24.68], [-8.32, 0.08, 26.5], [-5.76, 1.94, 27.47], [-8.27, 4.06, 28.79], [-6.18, 5.84, 7.09], [-7.86, 7.85, 8.0], [-6.12, 9.83, 9.11], [-8.36, 5.94, 11.01], [-5.65, 7.93, 12.02], [-8.34, 9.92, 13.05], [-6.11, 5.95, 14.86], [-7.88, 7.93, 15.89], [-6.11, 9.92, 16.92], [-8.34, 5.95, 18.73], [-5.65, 7.93, 19.76], [-8.34, 9.92, 20.78], [-6.11, 5.95, 22.6], [-7.88, 7.93, 23.63], [-6.05, 9.9, 24.6], [-8.52, 6.06, 26.75], [-5.81, 7.94, 27.38], [-7.94, 10.05, 28.42], [2.75, 11.79, 7.09], [-3.4, 1.9, 8.0], [-1.65, 3.88, 9.11], [0.57, 11.89, 11.01], [-1.18, 1.98, 12.02], [-3.87, 3.97, 13.05], [-1.64, 0.0, 14.86], [-3.42, 1.98, 15.89], [-1.64, 3.97, 16.92], [-3.87, 0.0, 18.73], [-1.18, 1.98, 19.76], [-3.87, 3.97, 20.78], [-1.64, 0.0, 22.6], [-3.42, 1.98, 23.63], [-1.61, 3.95, 24.63], [0.41, 11.88, 26.45], [-1.18, 1.86, 27.35], [-3.77, 3.96, 28.36], [-1.72, 5.84, 7.09], [-3.4, 7.85, 8.0], [-1.65, 9.83, 9.11], [-3.89, 5.94, 11.01], [-1.18, 7.93, 12.02], [-3.87, 9.92, 13.05], [-1.64, 5.95, 14.86], [-3.42, 7.93, 15.89], [-1.64, 9.92, 16.92], [-3.87, 5.95, 18.73], [-1.18, 7.93, 19.76], [-3.87, 9.92, 20.78], [-1.64, 5.95, 22.6], [-3.42, 7.93, 23.63], [-1.68, 9.93, 24.69], [-3.92, 6.05, 26.38], [-1.55, 8.02, 27.76], [-4.17, 10.06, 28.55], [-6.18, 11.79, 7.09], [-12.33, 1.9, 8.0], [-10.58, 3.88, 9.11], [-8.36, 11.89, 11.01], [-10.12, 1.98, 12.02], [0.59, 3.97, 13.05], [-10.57, 0.0, 14.86], [-12.35, 1.98, 15.89], [-10.57, 3.97, 16.92], [-12.81, 0.0, 18.73], [-10.12, 1.98, 19.76], [0.59, 3.97, 20.78], [-10.57, 0.0, 22.6], [-12.35, 1.98, 23.63], [-10.62, 4.01, 24.68], [-12.59, 0.11, 26.36], [-10.06, 2.05, 27.69], [0.04, 3.98, 28.72], [-10.65, 5.84, 7.09], [1.07, 7.85, 8.0], [2.82, 9.83, 9.11], [0.57, 5.94, 11.01], [-10.12, 7.93, 12.02], [0.59, 9.92, 13.05], [-10.57, 5.95, 14.86], [1.05, 7.93, 15.89], [2.83, 9.92, 16.92], [0.59, 5.95, 18.73], [-10.12, 7.93, 19.76], [0.59, 9.92, 20.78], [-10.57, 5.95, 22.6], [1.05, 7.93, 23.63], [2.8, 9.93, 24.65], [0.4, 6.1, 26.85], [-10.05, 8.14, 27.94], [0.22, 10.08, 28.69], [-5.78, 0.56, 53.18], [2.83, 11.34, 53.39], [-12.17, 0.2, 51.35], [1.84, 10.65, 51.54], [-0.07, 11.78, 51.3], [1.27, 8.51, 51.56], [3.0, 11.15, 49.69], [-1.15, 1.95, 49.14], [-9.22, 9.06, 48.98], [-0.92, 9.63, 48.48], [1.75, 10.69, 46.69], [-12.2, 0.27, 46.7], [1.61, 7.48, 46.7], [-4.94, 1.1, 46.7], [-0.96, 9.64, 44.88], [-8.85, 9.19, 44.32], [-1.59, 1.75, 44.31], [2.95, 11.13, 43.75], [-12.2, 0.27, 41.93], [1.75, 10.68, 41.93], [-4.54, 0.04, 41.93], [1.2, 8.54, 41.93], [2.94, 11.13, 40.12], [-1.59, 1.75, 39.55], [-8.85, 9.19, 39.55], [-0.96, 9.65, 38.98], [1.75, 10.69, 37.17], [-12.2, 0.27, 37.17], [1.61, 7.48, 37.17], [-4.94, 1.1, 37.17], [-0.94, 9.64, 35.37], [-8.92, 9.23, 34.76], [-1.32, 1.96, 34.63], [2.96, 11.26, 34.3], [-12.24, 0.2, 32.37], [1.76, 10.84, 32.46], [-4.66, 0.01, 32.47], [1.34, 8.66, 32.31], [2.91, 11.47, 30.71], [-5.79, 0.08, 30.0], [-11.36, 3.53, 53.18], [-7.22, 2.42, 53.39], [-4.36, 3.17, 51.35], [-8.21, 1.73, 51.54], [-10.12, 2.85, 51.3], [-4.32, 11.48, 51.56], [-7.05, 2.23, 49.69], [-6.73, 4.92, 49.14], [-5.87, 0.14, 48.98], [-10.97, 0.7, 48.48], [-8.3, 1.76, 46.69], [-4.39, 3.25, 46.7], [-3.98, 10.45, 46.7], [-10.53, 4.08, 46.7], [-11.01, 0.72, 44.88], [-5.5, 0.26, 44.32], [-7.18, 4.73, 44.31], [-7.1, 2.21, 43.75], [-4.39, 3.25, 41.93], [-8.3, 1.76, 41.93], [-10.12, 3.02, 41.93], [-4.38, 11.51, 41.93], [-7.11, 2.21, 40.12], [-7.17, 4.73, 39.55], [-5.5, 0.27, 39.55], [-11.01, 0.72, 38.98], [-8.3, 1.76, 37.17], [-4.39, 3.25, 37.17], [-3.98, 10.45, 37.17], [-10.53, 4.08, 37.17], [-11.02, 0.7, 35.35], [-5.65, 0.24, 34.83], [-7.01, 4.77, 34.75], [-7.22, 2.19, 34.27], [-4.36, 3.18, 32.42], [-8.36, 1.63, 32.44], [-10.23, 2.85, 32.35], [-4.47, 11.4, 32.36], [-7.06, 2.13, 30.72], [-10.85, 3.76, 30.03], [-3.55, 6.51, 53.18], [0.59, 5.39, 53.39], [-9.94, 6.15, 51.35], [-0.39, 4.7, 51.54], [-2.3, 5.83, 51.3], [-0.97, 2.56, 51.56], [0.77, 5.2, 49.69], [1.08, 7.9, 49.14], [-11.46, 3.11, 48.98], [-3.15, 3.68, 48.48], [-0.48, 4.74, 46.69], [-9.97, 6.22, 46.7], [-0.63, 1.53, 46.7], [-2.71, 7.05, 46.7], [-3.2, 3.69, 44.88], [-11.08, 3.24, 44.32], [0.64, 7.7, 44.31], [0.71, 5.18, 43.75], [-9.97, 6.22, 41.93], [-0.48, 4.73, 41.93], [-2.3, 5.99, 41.93], [-1.03, 2.59, 41.93], [0.71, 5.18, 40.12], [0.64, 7.7, 39.55], [-11.09, 3.24, 39.55], [-3.2, 3.7, 38.98], [-0.48, 4.74, 37.17], [-9.97, 6.22, 37.17], [-0.63, 1.53, 37.17], [-2.71, 7.05, 37.17], [-3.18, 3.68, 35.35], [-11.28, 3.14, 34.77], [0.91, 7.86, 34.68], [0.77, 5.24, 34.33], [-9.84, 6.1, 32.61], [-0.32, 4.84, 32.43], [-2.23, 5.97, 32.42], [-0.89, 2.71, 32.21], [1.0, 5.74, 30.87], [-3.61, 5.95, 30.23], [-9.13, 9.48, 53.18], [-4.99, 8.37, 53.39], [-2.12, 9.12, 51.35], [-5.98, 7.68, 51.54], [-7.88, 8.8, 51.3], [-6.55, 5.53, 51.56], [-4.81, 8.18, 49.69], [-4.5, 10.87, 49.14], [-3.64, 6.09, 48.98], [-8.73, 6.65, 48.48], [-6.06, 7.71, 46.69], [-2.15, 9.2, 46.7], [-6.21, 4.5, 46.7], [-8.29, 10.03, 46.7], [-8.78, 6.67, 44.88], [-3.27, 6.22, 44.32], [-4.94, 10.68, 44.31], [-4.87, 8.16, 43.75], [-2.15, 9.2, 41.93], [-6.06, 7.71, 41.93], [-7.89, 8.97, 41.93], [-6.62, 5.56, 41.93], [-4.87, 8.16, 40.12], [-4.94, 10.68, 39.55], [-3.27, 6.22, 39.55], [-8.78, 6.67, 38.98], [-6.06, 7.71, 37.17], [-2.15, 9.2, 37.17], [-6.21, 4.5, 37.17], [-8.29, 10.03, 37.17], [-8.71, 6.71, 35.43], [-3.32, 6.17, 34.76], [-4.79, 10.7, 34.75], [-4.92, 8.1, 34.31], [-2.13, 9.16, 32.45], [-6.04, 7.61, 32.44], [-7.92, 8.85, 32.42], [-6.62, 5.47, 32.34], [-4.68, 8.13, 30.8], [-9.74, 9.0, 30.63]], "relaxed_positions_A": [[-1.72, 11.79, 7.09], [-7.86, 1.9, 8.0], [-6.12, 3.88, 9.11], [-3.89, 11.89, 11.01], [-5.65, 1.98, 12.02], [-8.34, 3.97, 13.05], [-6.11, 0.0, 14.86], [-7.88, 1.98, 15.89], [-6.11, 3.97, 16.92], [-8.34, 0.0, 18.73], [-5.65, 1.98, 19.76], [-8.34, 3.97, 20.78], [-6.11, 0.0, 22.6], [-7.88, 1.98, 23.63], [-6.16, 4.0, 24.67], [-8.33, 0.04, 26.5], [-5.73, 1.95, 27.42], [-8.28, 3.97, 28.76], [-6.18, 5.84, 7.09], [-7.86, 7.85, 8.0], [-6.12, 9.83, 9.11], [-8.36, 5.94, 11.01], [-5.65, 7.93, 12.02], [-8.34, 9.92, 13.05], [-6.11, 5.95, 14.86], [-7.88, 7.93, 15.89], [-6.11, 9.92, 16.92], [-8.34, 5.95, 18.73], [-5.65, 7.93, 19.76], [-8.34, 9.92, 20.78], [-6.11, 5.95, 22.6], [-7.88, 7.93, 23.63], [-6.06, 9.89, 24.62], [-8.52, 6.05, 26.74], [-5.76, 7.92, 27.36], [-7.93, 10.04, 28.4], [2.75, 11.79, 7.09], [-3.4, 1.9, 8.0], [-1.65, 3.88, 9.11], [0.57, 11.89, 11.01], [-1.18, 1.98, 12.02], [-3.87, 3.97, 13.05], [-1.64, 0.0, 14.86], [-3.42, 1.98, 15.89], [-1.64, 3.97, 16.92], [-3.87, 0.0, 18.73], [-1.18, 1.98, 19.76], [-3.87, 3.97, 20.78], [-1.64, 0.0, 22.6], [-3.42, 1.98, 23.63], [-1.62, 3.95, 24.65], [0.44, 11.87, 26.43], [-1.14, 1.83, 27.29], [-3.76, 3.93, 28.34], [-1.72, 5.84, 7.09], [-3.4, 7.85, 8.0], [-1.65, 9.83, 9.11], [-3.89, 5.94, 11.01], [-1.18, 7.93, 12.02], [-3.87, 9.92, 13.05], [-1.64, 5.95, 14.86], [-3.42, 7.93, 15.89], [-1.64, 9.92, 16.92], [-3.87, 5.95, 18.73], [-1.18, 7.93, 19.76], [-3.87, 9.92, 20.78], [-1.64, 5.95, 22.6], [-3.42, 7.93, 23.63], [-1.68, 9.93, 24.68], [-3.89, 6.02, 26.38], [-1.47, 7.99, 27.75], [-4.19, 10.06, 28.57], [-6.18, 11.79, 7.09], [-12.33, 1.9, 8.0], [-10.58, 3.88, 9.11], [-8.36, 11.89, 11.01], [-10.12, 1.98, 12.02], [0.59, 3.97, 13.05], [-10.57, 0.0, 14.86], [-12.35, 1.98, 15.89], [-10.57, 3.97, 16.92], [-12.81, 0.0, 18.73], [-10.12, 1.98, 19.76], [0.59, 3.97, 20.78], [-10.57, 0.0, 22.6], [-12.35, 1.98, 23.63], [-10.62, 4.01, 24.68], [-12.61, 0.06, 26.32], [-10.08, 1.99, 27.65], [0.09, 3.96, 28.72], [-10.65, 5.84, 7.09], [1.07, 7.85, 8.0], [2.82, 9.83, 9.11], [0.57, 5.94, 11.01], [-10.12, 7.93, 12.02], [0.59, 9.92, 13.05], [-10.57, 5.95, 14.86], [1.05, 7.93, 15.89], [2.83, 9.92, 16.92], [0.59, 5.95, 18.73], [-10.12, 7.93, 19.76], [0.59, 9.92, 20.78], [-10.57, 5.95, 22.6], [1.05, 7.93, 23.63], [2.8, 9.92, 24.64], [0.43, 6.05, 26.83], [-10.02, 8.13, 27.94], [0.25, 10.08, 28.67], [-5.8, 0.57, 53.16], [2.81, 11.35, 53.37], [-12.19, 0.2, 51.34], [1.82, 10.66, 51.52], [-0.08, 11.79, 51.28], [1.25, 8.51, 51.54], [2.99, 11.16, 49.67], [-1.17, 1.95, 49.12], [-9.24, 9.07, 48.97], [-0.93, 9.64, 48.46], [1.74, 10.7, 46.68], [-12.22, 0.28, 46.68], [1.59, 7.49, 46.68], [-4.96, 1.11, 46.68], [-0.98, 9.65, 44.86], [-8.87, 9.2, 44.3], [-1.61, 1.76, 44.29], [2.93, 11.14, 43.73], [-12.22, 0.28, 41.91], [1.74, 10.69, 41.91], [-4.55, 0.05, 41.91], [1.18, 8.55, 41.91], [2.93, 11.14, 40.1], [-1.61, 1.76, 39.53], [-8.87, 9.2, 39.53], [-0.98, 9.65, 38.96], [1.74, 10.7, 37.15], [-12.22, 0.28, 37.15], [1.59, 7.49, 37.15], [-4.96, 1.11, 37.15], [-0.94, 9.64, 35.35], [-8.97, 9.22, 34.75], [-1.26, 1.99, 34.61], [2.96, 11.28, 34.26], [-12.24, 0.18, 32.35], [1.76, 10.84, 32.44], [-4.68, -0.02, 32.47], [1.35, 8.65, 32.28], [2.88, 11.46, 30.65], [-5.75, 0.02, 30.1], [-11.38, 3.54, 53.16], [-7.24, 2.42, 53.37], [-4.37, 3.18, 51.34], [-8.23, 1.73, 51.52], [-10.13, 2.86, 51.28], [-4.33, 11.49, 51.54], [-7.06, 2.24, 49.67], [-6.75, 4.93, 49.12], [-5.89, 0.15, 48.97], [-10.98, 0.71, 48.46], [-8.31, 1.77, 46.68], [-4.4, 3.26, 46.68], [-3.99, 10.46, 46.68], [-10.54, 4.08, 46.68], [-11.03, 0.73, 44.86], [-5.52, 0.27, 44.3], [-7.19, 4.74, 44.29], [-7.12, 2.22, 43.73], [-4.4, 3.26, 41.91], [-8.31, 1.77, 41.91], [-10.14, 3.02, 41.91], [-4.4, 11.52, 41.91], [-7.12, 2.21, 40.1], [-7.19, 4.74, 39.53], [-5.52, 0.27, 39.53], [-11.03, 0.73, 38.96], [-8.31, 1.77, 37.15], [-4.4, 3.26, 37.15], [-3.99, 10.46, 37.15], [-10.54, 4.08, 37.15], [-11.03, 0.7, 35.33], [-5.72, 0.23, 34.83], [-6.98, 4.82, 34.72], [-7.21, 2.21, 34.22], [-4.38, 3.15, 32.46], [-8.36, 1.63, 32.41], [-10.24, 2.83, 32.33], [-4.45, 11.39, 32.33], [-7.07, 2.09, 30.66], [-10.79, 3.84, 30.08], [-3.56, 6.52, 53.16], [0.58, 5.4, 53.37], [-9.96, 6.15, 51.34], [-0.41, 4.71, 51.52], [-2.32, 5.84, 51.28], [-0.98, 2.56, 51.54], [0.75, 5.21, 49.67], [1.07, 7.9, 49.12], [-11.47, 3.12, 48.97], [-3.17, 3.69, 48.46], [-0.5, 4.74, 46.68], [-9.99, 6.23, 46.68], [-0.64, 1.54, 46.68], [-2.73, 7.06, 46.68], [-3.21, 3.7, 44.86], [-11.1, 3.25, 44.3], [0.62, 7.71, 44.29], [0.7, 5.19, 43.73], [-9.99, 6.23, 41.91], [-0.5, 4.74, 41.91], [-2.32, 6.0, 41.91], [-1.05, 2.6, 41.91], [0.69, 5.19, 40.1], [0.62, 7.71, 39.53], [-11.1, 3.25, 39.53], [-3.21, 3.7, 38.96], [-0.5, 4.74, 37.15], [-9.99, 6.23, 37.15], [-0.64, 1.54, 37.15], [-2.73, 7.06, 37.15], [-3.18, 3.69, 35.34], [-11.37, 3.13, 34.78], [0.93, 7.88, 34.66], [0.75, 5.25, 34.28], [-9.86, 6.1, 32.63], [-0.34, 4.82, 32.39], [-2.29, 5.92, 32.38], [-0.88, 2.69, 32.17], [0.97, 5.74, 30.82], [-3.69, 5.87, 30.24], [-9.15, 9.49, 53.16], [-5.01, 8.37, 53.37], [-2.14, 9.13, 51.34], [-5.99, 7.68, 51.52], [-7.9, 8.81, 51.28], [-6.57, 5.54, 51.54], [-4.83, 8.19, 49.67], [-4.52, 10.88, 49.12], [-3.66, 6.1, 48.97], [-8.75, 6.66, 48.46], [-6.08, 7.72, 46.68], [-2.17, 9.21, 46.68], [-6.23, 4.51, 46.68], [-8.31, 10.04, 46.68], [-8.8, 6.68, 44.86], [-3.28, 6.22, 44.3], [-4.96, 10.69, 44.29], [-4.89, 8.17, 43.73], [-2.17, 9.21, 41.91], [-6.08, 7.72, 41.91], [-7.9, 8.97, 41.91], [-6.63, 5.57, 41.91], [-4.89, 8.17, 40.1], [-4.96, 10.69, 39.53], [-3.29, 6.22, 39.53], [-8.8, 6.68, 38.96], [-6.08, 7.72, 37.15], [-2.17, 9.21, 37.15], [-6.23, 4.51, 37.15], [-8.31, 10.04, 37.15], [-8.71, 6.72, 35.41], [-3.41, 6.16, 34.76], [-4.76, 10.74, 34.73], [-4.94, 8.11, 34.26], [-2.14, 9.11, 32.48], [-6.06, 7.61, 32.4], [-7.94, 8.83, 32.38], [-6.63, 5.47, 32.29], [-4.67, 8.1, 30.76], [-9.78, 8.98, 30.61]], "largest_force_eV_per_A": 0.019}, "notes_on_the_results": {"warnings": ["In r²SCAN's narrower gaps the two crystals' bands overlap, so charge that passes between them may make the offsets too small."]}, "run_times": ["structure search with the learned potential PET-MAD and D3 (268 atoms): 586 s on 16 vCPUs (AMD EPYC).", "r²SCAN+rVV10 potentials and edges of a bulk crystal in our DFT code, 2 runs (3 to 8 atoms): 4 to 5 s each on 16 vCPUs (AMD EPYC).", "HSE06 band edges of a bulk crystal in our DFT code, 2 runs (3 to 8 atoms): 7 to 12 s each on 16 vCPUs (AMD EPYC).", "r²SCAN+rVV10 relaxation of a slab in our DFT code (268 atoms): 730 s on 60 vCPUs (AMD EPYC).", "r²SCAN+rVV10 single point of a slab in our DFT code (268 atoms): 461 s on 60 vCPUs (AMD EPYC).", "r²SCAN+rVV10 relaxation of a slab in our DFT code, 2 runs (108 to 160 atoms): 117 to 168 s each on 16 vCPUs (AMD EPYC).", "r²SCAN+rVV10 single point of a slab in our DFT code, 2 runs (108 to 160 atoms): 117 to 174 s each on 16 vCPUs (Intel Xeon).", "r²SCAN+rVV10 relaxation of a slab in our DFT code, with no result as it stopped with an error, 2 runs: 491 to 499 s each on 16 vCPUs (AMD EPYC, Intel Xeon).", "r²SCAN+rVV10 single point of a slab in our DFT code, with no result as it stopped with an error, 2 runs: 395 to 402 s each on 16 vCPUs (AMD EPYC)."]}